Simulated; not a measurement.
{"series": "Diffusion of S in place of Ni, with one Ni vacancy, along interfaces of NiAl (CsCl type)", "what_changes": "the liner or cap", "about": "These values are gathered from the members' own records, and the series may have further members that aren't given here. A pair of members is compared in the methods that have both. The methods disagree on it if two put it in opposite orders, each by more than any stated margin, and it's otherwise too close to tell if one is within that margin. Signs are counted likewise. A percentage is null where the mean size is within the margin. Agreement between methods doesn't show that they're right.", "quantities": [{"quantity": "migration barrier in the easiest direction, in eV", "methods_and_checks": [{"for": ["coincidence interface of NiAl(110) with N-terminated wurtzite AlN(000-1)", "coincidence interface of NiAl(110) with Ru(0001)", "coincidence interface of NiAl(110) with Si-terminated 3C-SiC(111)", "coincidence interface of NiAl(110) with Ta-terminated WC-type TaN(0001)", "coincidence interface of NiAl(110) with bcc Ta(110)"], "about": "r²SCAN forms and saddles in the DFT code, from a learned potential's search, with the other methods as single points on those structures, scaled to their own lattices. They're at 0 K, with one defect in a small periodic cell. Each migration barrier counts from the lowest state in its own cell, so an interface that binds the mover can have a higher one than the crystal and still carry more. A migration barrier leaves out the cost of forming the defect. Antisites weren't sought beside a guest, while one of the host's own defects stands for any small group that was found with that atom less or more. Guests weren't tried inside the liner or cap. This sort missed its lab check, of activation energies along wires' interfaces. Differences between liners or caps were off by 0.39 eV, or 128% of their measured size. Real liners and caps are often amorphous, and ours are crystals."}, {"for": ["coincidence interface of NiAl(110) with two sheets of graphene"], "about": "r²SCAN+rVV10 forms and saddles in the DFT code, from a learned potential's search, with the other methods as single points on those structures, scaled to their own lattices. They're at 0 K, with one defect in a small periodic cell. Each migration barrier counts from the lowest state in its own cell, so an interface that binds the mover can have a higher one than the crystal and still carry more. A migration barrier leaves out the cost of forming the defect. Antisites weren't sought beside a guest, while one of the host's own defects stands for any small group that was found with that atom less or more. Guests weren't tried inside the liner or cap. This sort missed its lab check, of activation energies along wires' interfaces. Differences between liners or caps were off by 0.39 eV, or 128% of their measured size. Real liners and caps are often amorphous, and ours are crystals."}], "members": [{"member": "coincidence interface of NiAl(110) with N-terminated wurtzite AlN(000-1)", "note": "For S in place of Ni, with one Ni vacancy, at the interface: its route along [1-10] passes a form with an atom on another element's site, and such routes weren't sought systematically. At the interface a lone Ni vacancy's lowest route passes through antisites in r²SCAN. Those weren't sought systematically beside the guest, so the guest's barrier may be too high, and its values don't compare with that vacancy's. The clean interface already has Ni on a site of the crystal's Al (2.8 Å from the plane). Sites here are named by their atoms in the clean cell. So a guest or vacancy in such an atom's place is really on the other sublattice, and its binding includes that antisite's removal, while the other element in its place restores the crystal's order.", "r²SCAN": 2.46, "PBEsol": 2.48, "RPBE": 2.27}, {"member": "coincidence interface of NiAl(110) with Ru(0001)", "note": "For S in place of Ni, with one Ni vacancy, at the interface: its route along [1-10] passes a form with an atom on another element's site, and such routes weren't sought systematically. For S in place of Ni, with one Ni vacancy, at the interface: its highest hop along [1-10] moves 3 atoms at once, by 6.5 Å in all, in a cell only 8.1 Å wide, so its barrier may depend on that width. At the interface a lone Ni vacancy's lowest route passes through antisites in r²SCAN. Those weren't sought systematically beside the guest, so the guest's barrier may be too high, and its values don't compare with that vacancy's.", "r²SCAN": 3.04, "PBEsol": 2.86, "RPBE": 2.64}, {"member": "coincidence interface of NiAl(110) with Si-terminated 3C-SiC(111)", "r²SCAN": 3.52, "PBEsol": 3.42, "RPBE": 3.1}, {"member": "coincidence interface of NiAl(110) with Ta-terminated WC-type TaN(0001)", "note": "For S in place of Ni, with one Ni vacancy, at the interface: in this narrow cell it can travel through its periodic image, by a closed row of displaced atoms or by leaving a part of itself behind, which is no lone defect's route. Such forms, and the hops whose proposed paths do so, were set aside. For S in place of Ni, with one Ni vacancy, at the interface: its route along [001] passes a form with an atom on another element's site, and such routes weren't sought systematically. At the interface a lone Ni vacancy's lowest route passes through antisites in r²SCAN. Those weren't sought systematically beside the guest, so the guest's barrier may be too high, and its values don't compare with that vacancy's.", "r²SCAN": 4.06, "PBEsol": 3.75, "RPBE": 3.51}, {"member": "coincidence interface of NiAl(110) with bcc Ta(110)", "note": "For S in place of Ni, with one Ni vacancy, at the interface: in this narrow cell it can travel through its periodic image, by a closed row of displaced atoms or by leaving a part of itself behind, which is no lone defect's route. Such forms, and the hops whose proposed paths do so, were set aside. For S in place of Ni, with one Ni vacancy, at the interface: its route along [001] passes a form with an atom on another element's site, and such routes weren't sought systematically. At the interface a lone Ni vacancy's lowest route passes through antisites in r²SCAN. Those weren't sought systematically beside the guest, so the guest's barrier may be too high, and its values don't compare with that vacancy's.", "r²SCAN": 2.37, "PBEsol": 2.29, "RPBE": 2.0}, {"member": "coincidence interface of NiAl(110) with two sheets of graphene", "r²SCAN+rVV10": 2.02, "rev-vdW-DF2": 1.74, "RPBE+D4": 2.07}], "agreement": {"margin": 0.05, "all methods": {"on_each_member's_sign": {"agree": 6, "disagree": 0}, "on_each_pair's_order": {"agree": 10, "disagree": 0}}, "PBEsol against r²SCAN": {"on_each_member's_sign": {"agree": 5, "disagree": 0}, "on_each_pair's_order": {"agree": 10, "disagree": 0}, "mean_difference": -0.13, "mean_absolute_difference_as_percent_of_the_mean_size": 4.5, "mean_absolute_difference_in_changes_between_members_as_percent_of_their_mean_size": 17.1}, "RPBE against r²SCAN": {"on_each_member's_sign": {"agree": 5, "disagree": 0}, "on_each_pair's_order": {"agree": 10, "disagree": 0}, "mean_difference": -0.386, "mean_absolute_difference_as_percent_of_the_mean_size": 12.5, "mean_absolute_difference_in_changes_between_members_as_percent_of_their_mean_size": 17.3}}}, {"quantity": "segregation energy of the lowest state, in eV (negative where it's bound)", "methods_and_checks": [{"for": ["coincidence interface of NiAl(110) with N-terminated wurtzite AlN(000-1)", "coincidence interface of NiAl(110) with Ru(0001)", "coincidence interface of NiAl(110) with Si-terminated 3C-SiC(111)", "coincidence interface of NiAl(110) with Ta-terminated WC-type TaN(0001)", "coincidence interface of NiAl(110) with bcc Ta(110)"], "about": "r²SCAN forms and saddles in the DFT code, from a learned potential's search, with the other methods as single points on those structures, scaled to their own lattices. They're at 0 K, with one defect in a small periodic cell. Each migration barrier counts from the lowest state in its own cell, so an interface that binds the mover can have a higher one than the crystal and still carry more. A migration barrier leaves out the cost of forming the defect. Antisites weren't sought beside a guest, while one of the host's own defects stands for any small group that was found with that atom less or more. Guests weren't tried inside the liner or cap. This sort missed its lab check, of activation energies along wires' interfaces. Differences between liners or caps were off by 0.39 eV, or 128% of their measured size. Real liners and caps are often amorphous, and ours are crystals. "}, {"for": ["coincidence interface of NiAl(110) with two sheets of graphene"], "about": "r²SCAN+rVV10 forms and saddles in the DFT code, from a learned potential's search, with the other methods as single points on those structures, scaled to their own lattices. They're at 0 K, with one defect in a small periodic cell. Each migration barrier counts from the lowest state in its own cell, so an interface that binds the mover can have a higher one than the crystal and still carry more. A migration barrier leaves out the cost of forming the defect. Antisites weren't sought beside a guest, while one of the host's own defects stands for any small group that was found with that atom less or more. Guests weren't tried inside the liner or cap. This sort missed its lab check, of activation energies along wires' interfaces. Differences between liners or caps were off by 0.39 eV, or 128% of their measured size. Real liners and caps are often amorphous, and ours are crystals. "}], "members": [{"member": "coincidence interface of NiAl(110) with N-terminated wurtzite AlN(000-1)", "note": "For S in place of Ni, with one Ni vacancy, at the interface: its route along [1-10] passes a form with an atom on another element's site, and such routes weren't sought systematically. At the interface a lone Ni vacancy's lowest route passes through antisites in r²SCAN. Those weren't sought systematically beside the guest, so the guest's barrier may be too high, and its values don't compare with that vacancy's. The clean interface already has Ni on a site of the crystal's Al (2.8 Å from the plane). Sites here are named by their atoms in the clean cell. So a guest or vacancy in such an atom's place is really on the other sublattice, and its binding includes that antisite's removal, while the other element in its place restores the crystal's order.", "r²SCAN": -3.76, "PBEsol": -3.32, "RPBE": -3.36}, {"member": "coincidence interface of NiAl(110) with Ru(0001)", "note": "For S in place of Ni, with one Ni vacancy, at the interface: its route along [1-10] passes a form with an atom on another element's site, and such routes weren't sought systematically. For S in place of Ni, with one Ni vacancy, at the interface: its highest hop along [1-10] moves 3 atoms at once, by 6.5 Å in all, in a cell only 8.1 Å wide, so its barrier may depend on that width. At the interface a lone Ni vacancy's lowest route passes through antisites in r²SCAN. Those weren't sought systematically beside the guest, so the guest's barrier may be too high, and its values don't compare with that vacancy's.", "r²SCAN": -2.41, "PBEsol": -2.25, "RPBE": -2.09}, {"member": "coincidence interface of NiAl(110) with Si-terminated 3C-SiC(111)", "r²SCAN": -2.7, "PBEsol": -2.24, "RPBE": -2.32}, {"member": "coincidence interface of NiAl(110) with Ta-terminated WC-type TaN(0001)", "note": "For S in place of Ni, with one Ni vacancy, at the interface: in this narrow cell it can travel through its periodic image, by a closed row of displaced atoms or by leaving a part of itself behind, which is no lone defect's route. Such forms, and the hops whose proposed paths do so, were set aside. For S in place of Ni, with one Ni vacancy, at the interface: its route along [001] passes a form with an atom on another element's site, and such routes weren't sought systematically. At the interface a lone Ni vacancy's lowest route passes through antisites in r²SCAN. Those weren't sought systematically beside the guest, so the guest's barrier may be too high, and its values don't compare with that vacancy's.", "r²SCAN": -2.61, "PBEsol": -2.42, "RPBE": -2.33}, {"member": "coincidence interface of NiAl(110) with bcc Ta(110)", "note": "For S in place of Ni, with one Ni vacancy, at the interface: in this narrow cell it can travel through its periodic image, by a closed row of displaced atoms or by leaving a part of itself behind, which is no lone defect's route. Such forms, and the hops whose proposed paths do so, were set aside. For S in place of Ni, with one Ni vacancy, at the interface: its route along [001] passes a form with an atom on another element's site, and such routes weren't sought systematically. At the interface a lone Ni vacancy's lowest route passes through antisites in r²SCAN. Those weren't sought systematically beside the guest, so the guest's barrier may be too high, and its values don't compare with that vacancy's.", "r²SCAN": -2.38, "PBEsol": -2.19, "RPBE": -2.0}, {"member": "coincidence interface of NiAl(110) with two sheets of graphene", "r²SCAN+rVV10": -2.94, "rev-vdW-DF2": -2.54, "RPBE+D4": -2.63}], "agreement": {"margin": 0.05, "all methods": {"on_each_member's_sign": {"agree": 6, "disagree": 0}, "on_each_pair's_order": {"agree": 6, "disagree": 1, "too_close_to_tell": 3}}, "PBEsol against r²SCAN": {"on_each_member's_sign": {"agree": 5, "disagree": 0}, "on_each_pair's_order": {"agree": 6, "disagree": 1, "too_close_to_tell": 3}, "mean_difference": 0.288, "mean_absolute_difference_as_percent_of_the_mean_size": 10.4, "mean_absolute_difference_in_changes_between_members_as_percent_of_their_mean_size": 27.9}, "RPBE against r²SCAN": {"on_each_member's_sign": {"agree": 5, "disagree": 0}, "on_each_pair's_order": {"agree": 8, "disagree": 0, "too_close_to_tell": 2}, "mean_difference": 0.352, "mean_absolute_difference_as_percent_of_the_mean_size": 12.7, "mean_absolute_difference_in_changes_between_members_as_percent_of_their_mean_size": 9.8}}}, {"quantity": "migration barrier in the easiest direction less the perfect crystal's, in eV", "methods_and_checks": [{"for": ["coincidence interface of NiAl(110) with N-terminated wurtzite AlN(000-1)", "coincidence interface of NiAl(110) with Ru(0001)", "coincidence interface of NiAl(110) with Si-terminated 3C-SiC(111)", "coincidence interface of NiAl(110) with Ta-terminated WC-type TaN(0001)", "coincidence interface of NiAl(110) with bcc Ta(110)"], "about": "r²SCAN forms and saddles in the DFT code, from a learned potential's search, with the other methods as single points on those structures, scaled to their own lattices. They're at 0 K, with one defect in a small periodic cell. Each migration barrier counts from the lowest state in its own cell, so an interface that binds the mover can have a higher one than the crystal and still carry more. A migration barrier leaves out the cost of forming the defect. Antisites weren't sought beside a guest, while one of the host's own defects stands for any small group that was found with that atom less or more. Guests weren't tried inside the liner or cap. This sort missed its lab check, of activation energies along wires' interfaces. Differences between liners or caps were off by 0.39 eV, or 128% of their measured size. Real liners and caps are often amorphous, and ours are crystals."}, {"for": ["coincidence interface of NiAl(110) with two sheets of graphene"], "about": "r²SCAN+rVV10 forms and saddles in the DFT code, from a learned potential's search, with the other methods as single points on those structures, scaled to their own lattices. They're at 0 K, with one defect in a small periodic cell. Each migration barrier counts from the lowest state in its own cell, so an interface that binds the mover can have a higher one than the crystal and still carry more. A migration barrier leaves out the cost of forming the defect. Antisites weren't sought beside a guest, while one of the host's own defects stands for any small group that was found with that atom less or more. Guests weren't tried inside the liner or cap. This sort missed its lab check, of activation energies along wires' interfaces. Differences between liners or caps were off by 0.39 eV, or 128% of their measured size. Real liners and caps are often amorphous, and ours are crystals."}], "members": [{"member": "coincidence interface of NiAl(110) with N-terminated wurtzite AlN(000-1)", "note": "For S in place of Ni, with one Ni vacancy, at the interface: its route along [1-10] passes a form with an atom on another element's site, and such routes weren't sought systematically. At the interface a lone Ni vacancy's lowest route passes through antisites in r²SCAN. Those weren't sought systematically beside the guest, so the guest's barrier may be too high, and its values don't compare with that vacancy's. The clean interface already has Ni on a site of the crystal's Al (2.8 Å from the plane). Sites here are named by their atoms in the clean cell. So a guest or vacancy in such an atom's place is really on the other sublattice, and its binding includes that antisite's removal, while the other element in its place restores the crystal's order.", "r²SCAN": -0.21, "PBEsol": -0.02, "RPBE": -0.04}, {"member": "coincidence interface of NiAl(110) with Ru(0001)", "note": "For S in place of Ni, with one Ni vacancy, at the interface: its route along [1-10] passes a form with an atom on another element's site, and such routes weren't sought systematically. For S in place of Ni, with one Ni vacancy, at the interface: its highest hop along [1-10] moves 3 atoms at once, by 6.5 Å in all, in a cell only 8.1 Å wide, so its barrier may depend on that width. At the interface a lone Ni vacancy's lowest route passes through antisites in r²SCAN. Those weren't sought systematically beside the guest, so the guest's barrier may be too high, and its values don't compare with that vacancy's.", "r²SCAN": 0.37, "PBEsol": 0.36, "RPBE": 0.33}, {"member": "coincidence interface of NiAl(110) with Si-terminated 3C-SiC(111)", "r²SCAN": 0.84, "PBEsol": 0.92, "RPBE": 0.79}, {"member": "coincidence interface of NiAl(110) with Ta-terminated WC-type TaN(0001)", "note": "For S in place of Ni, with one Ni vacancy, at the interface: in this narrow cell it can travel through its periodic image, by a closed row of displaced atoms or by leaving a part of itself behind, which is no lone defect's route. Such forms, and the hops whose proposed paths do so, were set aside. For S in place of Ni, with one Ni vacancy, at the interface: its route along [001] passes a form with an atom on another element's site, and such routes weren't sought systematically. At the interface a lone Ni vacancy's lowest route passes through antisites in r²SCAN. Those weren't sought systematically beside the guest, so the guest's barrier may be too high, and its values don't compare with that vacancy's.", "r²SCAN": 1.39, "PBEsol": 1.25, "RPBE": 1.2}, {"member": "coincidence interface of NiAl(110) with bcc Ta(110)", "note": "For S in place of Ni, with one Ni vacancy, at the interface: in this narrow cell it can travel through its periodic image, by a closed row of displaced atoms or by leaving a part of itself behind, which is no lone defect's route. Such forms, and the hops whose proposed paths do so, were set aside. For S in place of Ni, with one Ni vacancy, at the interface: its route along [001] passes a form with an atom on another element's site, and such routes weren't sought systematically. At the interface a lone Ni vacancy's lowest route passes through antisites in r²SCAN. Those weren't sought systematically beside the guest, so the guest's barrier may be too high, and its values don't compare with that vacancy's.", "r²SCAN": -0.31, "PBEsol": -0.21, "RPBE": -0.31}, {"member": "coincidence interface of NiAl(110) with two sheets of graphene", "r²SCAN+rVV10": -0.72, "rev-vdW-DF2": -0.62, "RPBE+D4": -0.61}], "agreement": {"margin": 0.05, "all methods": {"on_each_member's_sign": {"agree": 5, "disagree": 0, "too_close_to_tell": 1}, "on_each_pair's_order": {"agree": 10, "disagree": 0}}, "PBEsol against r²SCAN": {"on_each_member's_sign": {"agree": 4, "disagree": 0, "too_close_to_tell": 1}, "on_each_pair's_order": {"agree": 10, "disagree": 0}, "mean_difference": 0.044, "mean_absolute_difference_as_percent_of_the_mean_size": 16.7, "mean_absolute_difference_in_changes_between_members_as_percent_of_their_mean_size": 17.3}, "RPBE against r²SCAN": {"on_each_member's_sign": {"agree": 4, "disagree": 0, "too_close_to_tell": 1}, "on_each_pair's_order": {"agree": 10, "disagree": 0}, "mean_difference": -0.022, "mean_absolute_difference_as_percent_of_the_mean_size": 14.4, "mean_absolute_difference_in_changes_between_members_as_percent_of_their_mean_size": 17.3}}}, {"quantity": "activation energy of that mover's dilute flux in the easiest direction less the perfect crystal's, in eV (with the segregation energy counted)", "methods_and_checks": [{"for": ["coincidence interface of NiAl(110) with N-terminated wurtzite AlN(000-1)", "coincidence interface of NiAl(110) with Ru(0001)", "coincidence interface of NiAl(110) with Si-terminated 3C-SiC(111)", "coincidence interface of NiAl(110) with Ta-terminated WC-type TaN(0001)", "coincidence interface of NiAl(110) with bcc Ta(110)"], "about": "r²SCAN forms and saddles in the DFT code, from a learned potential's search, with the other methods as single points on those structures, scaled to their own lattices. They're at 0 K, with one defect in a small periodic cell. Each migration barrier counts from the lowest state in its own cell, so an interface that binds the mover can have a higher one than the crystal and still carry more. A migration barrier leaves out the cost of forming the defect. Antisites weren't sought beside a guest, while one of the host's own defects stands for any small group that was found with that atom less or more. Guests weren't tried inside the liner or cap. This sort missed its lab check, of activation energies along wires' interfaces. Differences between liners or caps were off by 0.39 eV, or 128% of their measured size. Real liners and caps are often amorphous, and ours are crystals. "}, {"for": ["coincidence interface of NiAl(110) with two sheets of graphene"], "about": "r²SCAN+rVV10 forms and saddles in the DFT code, from a learned potential's search, with the other methods as single points on those structures, scaled to their own lattices. They're at 0 K, with one defect in a small periodic cell. Each migration barrier counts from the lowest state in its own cell, so an interface that binds the mover can have a higher one than the crystal and still carry more. A migration barrier leaves out the cost of forming the defect. Antisites weren't sought beside a guest, while one of the host's own defects stands for any small group that was found with that atom less or more. Guests weren't tried inside the liner or cap. This sort missed its lab check, of activation energies along wires' interfaces. Differences between liners or caps were off by 0.39 eV, or 128% of their measured size. Real liners and caps are often amorphous, and ours are crystals. "}], "members": [{"member": "coincidence interface of NiAl(110) with N-terminated wurtzite AlN(000-1)", "note": "For S in place of Ni, with one Ni vacancy, at the interface: its route along [1-10] passes a form with an atom on another element's site, and such routes weren't sought systematically. At the interface a lone Ni vacancy's lowest route passes through antisites in r²SCAN. Those weren't sought systematically beside the guest, so the guest's barrier may be too high, and its values don't compare with that vacancy's. The clean interface already has Ni on a site of the crystal's Al (2.8 Å from the plane). Sites here are named by their atoms in the clean cell. So a guest or vacancy in such an atom's place is really on the other sublattice, and its binding includes that antisite's removal, while the other element in its place restores the crystal's order.", "r²SCAN": -3.97, "PBEsol": -3.34, "RPBE": -3.4}, {"member": "coincidence interface of NiAl(110) with Ru(0001)", "note": "For S in place of Ni, with one Ni vacancy, at the interface: its route along [1-10] passes a form with an atom on another element's site, and such routes weren't sought systematically. For S in place of Ni, with one Ni vacancy, at the interface: its highest hop along [1-10] moves 3 atoms at once, by 6.5 Å in all, in a cell only 8.1 Å wide, so its barrier may depend on that width. At the interface a lone Ni vacancy's lowest route passes through antisites in r²SCAN. Those weren't sought systematically beside the guest, so the guest's barrier may be too high, and its values don't compare with that vacancy's.", "r²SCAN": -2.03, "PBEsol": -1.89, "RPBE": -1.76}, {"member": "coincidence interface of NiAl(110) with Si-terminated 3C-SiC(111)", "r²SCAN": -1.86, "PBEsol": -1.32, "RPBE": -1.53}, {"member": "coincidence interface of NiAl(110) with Ta-terminated WC-type TaN(0001)", "note": "For S in place of Ni, with one Ni vacancy, at the interface: in this narrow cell it can travel through its periodic image, by a closed row of displaced atoms or by leaving a part of itself behind, which is no lone defect's route. Such forms, and the hops whose proposed paths do so, were set aside. For S in place of Ni, with one Ni vacancy, at the interface: its route along [001] passes a form with an atom on another element's site, and such routes weren't sought systematically. At the interface a lone Ni vacancy's lowest route passes through antisites in r²SCAN. Those weren't sought systematically beside the guest, so the guest's barrier may be too high, and its values don't compare with that vacancy's.", "r²SCAN": -1.22, "PBEsol": -1.16, "RPBE": -1.13}, {"member": "coincidence interface of NiAl(110) with bcc Ta(110)", "note": "For S in place of Ni, with one Ni vacancy, at the interface: in this narrow cell it can travel through its periodic image, by a closed row of displaced atoms or by leaving a part of itself behind, which is no lone defect's route. Such forms, and the hops whose proposed paths do so, were set aside. For S in place of Ni, with one Ni vacancy, at the interface: its route along [001] passes a form with an atom on another element's site, and such routes weren't sought systematically. At the interface a lone Ni vacancy's lowest route passes through antisites in r²SCAN. Those weren't sought systematically beside the guest, so the guest's barrier may be too high, and its values don't compare with that vacancy's.", "r²SCAN": -2.68, "PBEsol": -2.4, "RPBE": -2.31}, {"member": "coincidence interface of NiAl(110) with two sheets of graphene", "r²SCAN+rVV10": -3.65, "rev-vdW-DF2": -3.16, "RPBE+D4": -3.24}], "agreement": {"margin": 0.05, "all methods": {"on_each_member's_sign": {"agree": 6, "disagree": 0}, "on_each_pair's_order": {"agree": 10, "disagree": 0}}, "PBEsol against r²SCAN": {"on_each_member's_sign": {"agree": 5, "disagree": 0}, "on_each_pair's_order": {"agree": 10, "disagree": 0}, "mean_difference": 0.33, "mean_absolute_difference_as_percent_of_the_mean_size": 14.0, "mean_absolute_difference_in_changes_between_members_as_percent_of_their_mean_size": 24.4}, "RPBE against r²SCAN": {"on_each_member's_sign": {"agree": 5, "disagree": 0}, "on_each_pair's_order": {"agree": 10, "disagree": 0}, "mean_difference": 0.326, "mean_absolute_difference_as_percent_of_the_mean_size": 13.9, "mean_absolute_difference_in_changes_between_members_as_percent_of_their_mean_size": 16.8}}}]}